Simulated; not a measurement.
{"formula": "WRh6Sb", "space_group": "P4/mmm", "property": "Bader charges", "method": {"name": "r²SCAN, with Bader's analysis of the density", "program": "our DFT code", "known_error": "In our tests on over 100 crystals, our DFT code's and VASP's mean charges of an element differed by 0.01 e in the median, and by about 0.3 e at most, in perchlorates, where our DFT code's match a calculation with all the electrons."}, "notes": ["A Bader charge is not an oxidation state: in a salt it's usually smaller, and in an alloy it also counts how the atoms share the space.", "Our own script averages the atoms' charges, and gives any maximum of the density on a bond between two like atoms of a non-metal or metalloid to those atoms.", "Electrons between the atoms, as in an electride, count as an atom's unless the density has a maximum there.", "The values leave out spin–orbit coupling."], "structure": {"cell": {"a": 3.869, "c": 7.808}, "sites": [["W", "1a", 0, 0, 0], ["Rh", "1c", 0.5, 0.5, 0], ["Rh", "1d", 0.5, 0.5, 0.5], ["Rh", "4i", 0, 0.5, 0.2359], ["Sb", "1b", 0, 0, 0.5]], "relaxed_in": "r²SCAN", "starting_structure": "a guess, made by putting other elements into another crystal's structure, and relaxing or resizing it with learned potentials"}, "values": {"mean_charges_e": {"W": 1.18, "Rh": -0.3, "Sb": 0.63}, "mean_basin_volumes_Å3": {"W": 12.8, "Rh": 14.7, "Sb": 15.9}}, "ground_state": {"method": "r²SCAN", "program": "our DFT code", "energy_above_hull_meV_per_atom": 0, "magnetic_order": "none"}, "run_times": {"this_property": ["Our DFT code, r²SCAN single point with Bader charges (8 atoms, 810 k-points): 22 s on 4 vCPUs (AMD EPYC)."]}}